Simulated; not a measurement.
{"formula": "Y6Ru5Au", "space_group": "Immm", "property": "orbital make-up of the electronic states", "method": {"name": "r²SCAN, with Löwdin's projections of the states", "program": "our DFT code", "known_error": "In our tests on 61 crystals, our DFT code and VASP agreed within 0.05 eV on a centre and 1 point on a share nine times in ten, but another choice of orbitals often changes a share by 10 to 60% of itself, and typically moves a centre by 0.1 eV, or by 0.3 for an early metal's d and 0.7 for a metal's p."}, "notes": ["Our DFT code projects the states on free atoms' orbitals, made orthogonal by Löwdin's method, and our own script averages over energy, so counts and shares are approximate.", "A shell's centre is the mean energy of the middle 80% of its filled states, over all its element's atoms, and its marks are the means around their 10% and 90% points. Its count includes its share of the bonds, so a formally empty shell has one too.", "Energies are from the Fermi level, and states are counted down to −12 eV, or −17 for Y 4d. A shell may have gaps between its marks, so its centre is a mean and needn't be a level. Weight in a distant band can pull a mark far out, and the centre too.", "Densities of states are of both spins, and are converged to about 5%, except beside narrow peaks and in dips. Those at the Fermi level are averaged over about 0.1 eV, so beside a steep edge they take in its tail.", "The rest of the states lies in shells that aren't named, such as most elements' outer s, or in no orbital, as between the atoms. Most metals' empty p shells aren't projected on, so their neighbours' counts and shares take in part of that weight.", "The d shell of Y is wide enough to take in part of the neighbours' states, so its weight in the filled states and at the Fermi level can be too high.", "These states are calculated without spin–orbit coupling, which would split Au 5d."], "values": {"filled_shells": {"Y 4d": {"electrons_per_atom": 2.0, "centre_eV": -1.85, "lower_mark_eV": -3.7, "upper_mark_eV": -0.5}, "Ru 4d": {"electrons_per_atom": 7.5, "centre_eV": -1.47, "lower_mark_eV": -2.6, "upper_mark_eV": -0.6}, "Au 5d": {"electrons_per_atom": 9.5, "centre_eV": -5.13, "lower_mark_eV": -5.2, "upper_mark_eV": -4.6}}, "states_at_the_fermi_level_per_eV_per_atom": 0.51, "mean_states_per_eV_per_atom_in_ranges_from_the_fermi_level": {"−1.5 to 0 eV": 1.57, "−0.3 to 0 eV": 0.56, "0 to 0.3 eV": 0.44, "0 to 1.5 eV": 0.44}, "shares_at_the_fermi_level_percent": {"Ru 4d": 38, "Y 4d": 37, "Au 5d": 1, "the rest": 24}, "states_at_the_fermi_level_per_eV_per_atom_of_its_element": {"Y 4d": 0.38, "Ru 4d": 0.47, "Au 5d": 0.067}}, "structure": {"cell": {"a": 4.839, "b": 6.879, "c": 14.454}, "sites": [["Y", "4g", 0, 0.2401, 0], ["Y", "8l", 0, 0.2552, 0.3298], ["Ru", "2b", 0, 0.5, 0.5], ["Ru", "4i", 0, 0, 0.1662], ["Ru", "4j", 0.5, 0, 0.3339], ["Au", "2c", 0.5, 0.5, 0]], "relaxed_in": "r²SCAN", "starting_structure": "a guess, made by putting other elements into another crystal's structure, and relaxing or resizing it with learned potentials"}, "ground_state": {"method": "r²SCAN", "program": "our DFT code", "energy_above_hull_meV_per_atom": 17, "magnetic_order": "none"}, "notes_on_the_results": {"notes": ["Within 1.5 eV of the Fermi level the density of states, per eV and atom and averaged over about 0.1 eV, is highest (2.66) at −1.35 eV. It stays above half of that from −1.78 to −0.53 eV, which reaches beyond those 1.5 eV. Within 1.5 eV of the Fermi level it is lowest (0.27) at +0.60 eV."]}, "run_times": {"this_property": ["Our DFT code, r²SCAN single point with density of states (12 atoms, 8×8×8 k-mesh, 14×14×14 k-mesh for the density of states): 58 s on 16 vCPUs (AMD EPYC)."]}}